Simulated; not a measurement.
{"series": "Thermal ALD from MoH2Cp2 and Si2H6", "what_changes": "the film or its face", "about": "These values are gathered from the members' own records, and the series may have further members that aren't given here. A pair of members is compared in the methods that have both. The methods disagree on it if two put it in opposite orders, each by more than any stated margin, and it's otherwise too close to tell if one is within that margin. Signs are counted likewise. A percentage is null where the mean size is within the margin. Agreement between methods doesn't show that they're right.", "quantities": [{"quantity": "the lowest temperature at which the precursor by itself goes on depositing its metal, or a carbide, nitride, oxide or phosphide of it, in K", "methods_and_checks": ["Our own mean-field simulations of thermal ALD on one face of the film, every 25 °C from 50 to 650 °C, with rate constants from plane-wave DFT: rev-vdW-DF2's structures and vibrations, and each functional's single points. Doses are 10 Pa of the precursor for 2 s and 100 Pa of each co-reactant for 10 s. optB88-vdW is close kin to rev-vdW-DF2, and RPBE has no dispersion, which can give a molecule a false barrier to landing. The model has only the film's own surface and buries free carbon only where a quantity says so, so it can miss the decomposition that ends a real window. It assumes that by-products never return, so that an uphill cycle can run, that a dose of Si or B limits itself, and that just one layer of a compound film can react in a cycle, and mixes freely. It also assumes that H and a co-reactant's own species don't crowd the precursor's, though in DFT's layers they do. Many windows rest on that, so a note gives rev-vdW-DF2's value with shared crowding where it differs. Each cycle has its own list of steps, whose choice can change a carbon-bearing precursor's growth hundreds of times, and decide whether there is any. A full layer can jam, since a step's products need their whole size in it, which can give a false lack of growth. Growth can be very sensitive to those sizes: making one residue 7% smaller cut one cycle's a hundredfold, and giving fragments that differ only in H their own sizes, in place of one, moved some onsets by over 200 K, in several functionals alike. Growth counts as the film's where it's near its composition, the precursor doesn't go on depositing with its residues, and no one foreign solid stays favoured, with over one atom a nm² of its foreign elements on the face, through all the doses (in unlimited growth, the precursor's) of the last cycle, or of most of the last ones where they swing. One usually is after some dose, so a real film may be impure. Growth doesn't count as self-limited where a longer dose of the precursor, or of a co-reactant with Al or Zn, was found to raise the deposit steeply, to several layers. All four functionals put every checked deposition from a halide, a carbonyl or RuO4 too far uphill, by about half of its enthalpy's mean size, so a lack of growth, or etching, may be false even where they agree. This model missed our pass mark against published processes (70% of each outcome right, and temperatures within 50 K, better than guessing their median and 75% in order). So did an earlier version, whose cases guided its changes. It ran at its own doses, on flat faces, and is fitted to no case, but wasn't built blind to any. Growth counted, self-limited or not, at any temperature that the paper tried, unless one foreign solid stayed favoured. The figures are rev-vdW-DF2's. Its new cases are too few for a pass. Of 6 processes that grew the metal, it grew it in 3, but all of those are just old cases with one more dose. In 6 that grew an oxide or a nitride, it grew no metal, but nothing else either. For 7 precursors, its temperatures of decomposition were a mean 219 K from the published ones (42% of the absolute temperature; +162 K with its sign), or 120 K (23%; +40 K) if their carbon can become graphite, against 85 K for guessing their median. Many of the published ones are only upper bounds, and one is disputed. On the old cases, which are no test of the changes, it grew the metal in 19 of the 24 that did (RPBE in 4, and rev-vdW-DF2 in 2 if every adsorbate crowds every other), and wrongly in 3 of the 11 that didn't. It was off by 78 K (16%; +58 K) in 18 lowest reported temperatures of growth, against 47 K for guessing, and by 267 K (50%; +255 K) in 8 of decomposition, or 126 K (24%; +37 K) with graphite, against 86 K. Temperatures outside 50 to 650 °C count as those ends, and without graphite 9 of the 15 precursors didn't decompose below 650 °C. Most of the processes that grew the metal burn the ligands of Ru, Rh or Ir, and none confirms the model's growth from a chloride, or of a silicide or an aluminide. The model also missed our pass mark on published processes for Co, Cu, Ni, Pt, W and four nitrides, with no silicide or aluminide among them. They were listed beforehand, but the model was then changed after runs on closely related cycles, and a few weren't calculated. In rev-vdW-DF2 it grew the metal in 13 of 15 that did (7 if every adsorbate crowds every other, and 4 in RPBE), though two of those were only a Cu precursor's own decomposition. The count stayed at 13 until more of nitrogen's steps were added, which made it 14, but that came after these results had been seen, so the gain is no test. It grew the metal in just 2 of 12 more that had been set aside as poorer tests. It grew a conducting nitride in 2 of 10 that did, and only from 450 °C. Of 28 that gave an oxide, another nitride or nothing, it wrongly grew the conductor in 11 (4 with that crowding), and nothing in 14. With O₂ or O₃ as the only co-reactant, all 12 processes of Co, Cu, Ni and W really gave oxides, but it gave the metal in 7. It was off by a mean 122 K (23% of the absolute temperature; +89 K with its sign) in 11 lowest reported temperatures of growth, most of all on the nitrides, against 79 K for guessing their median. In 11 temperatures of decomposition, many only bounds and none on Cu or Ni, it was off by 264 K (51%; +264 K), or 135 K (26%; +84 K) with graphite, against 66 K. Those figures count as 650 °C the 2 that didn't grow below that, and the 7 that didn't decompose (1 with graphite)."], "members": [{"member": "Mo₃Si(110)", "note": "No temperature can be given in rev-vdW-DF2, r²SCAN+rVV10 and RPBE. With shared crowding, 773 K. Any metal from the precursor by itself grows at this compound face's rates, though it would soon cover the face, so such growth may be false. The precursor's carbon has no sink in the model's main runs, so any that stays shuts the face, and limits the growth by assumption. A lack of deposition by the precursor alone, or a window's upper end, is therefore no sign that it's stable. In the other limit, if its carbon can also become graphite with no barrier, which may be too easy, the precursor alone first goes on depositing at 500 °C in rev-vdW-DF2. Only bare C atoms and chains become graphite, so any other fragments can jam the face, and delay that by over 100 K.", "optB88-vdW": 873.0}, {"member": "Mo₅Si₃(110)", "note": "No temperature can be given in rev-vdW-DF2, r²SCAN+rVV10, optB88-vdW and RPBE. The precursor's carbon has no sink in the model's main runs, so any that stays shuts the face, and limits the growth by assumption. A lack of deposition by the precursor alone, or a window's upper end, is therefore no sign that it's stable. In the other limit, if its carbon can also become graphite with no barrier, which may be too easy, the precursor alone first goes on depositing at 625 °C in rev-vdW-DF2. Only bare C atoms and chains become graphite, so any other fragments can jam the face, and delay that by over 100 K."}, {"member": "hexagonal MoSi₂(10-11)", "note": "No temperature can be given in r²SCAN+rVV10 and RPBE. With shared crowding, 748 K. Any metal from the precursor by itself grows at this compound face's rates, though it would soon cover the face, so such growth may be false. The precursor's carbon has no sink in the model's main runs, so any that stays shuts the face, and limits the growth by assumption. A lack of deposition by the precursor alone, or a window's upper end, is therefore no sign that it's stable. In the other limit, if its carbon can also become graphite with no barrier, which may be too easy, the precursor alone first goes on depositing at 450 °C in rev-vdW-DF2. Only bare C atoms and chains become graphite, so any other fragments can jam the face, and delay that by over 100 K. Near or below the simulated amounts of Mo(Cp)*, DFT's layers rebuild the face or react, so their saturation is unsure, and a real face may go on reacting."}, {"member": "tetragonal MoSi₂(110)", "note": "No temperature can be given in rev-vdW-DF2, r²SCAN+rVV10, optB88-vdW and RPBE. As the precursor lands, a ligand already lets go of much of its hold on the metal, so its binding includes that, and its first barriers aren't those of the whole molecule. Whether a search finds such a form is partly chance, and can make similar precursors' binding differ by over 2 eV. The precursor's carbon has no sink in the model's main runs, so any that stays shuts the face, and limits the growth by assumption. A lack of deposition by the precursor alone, or a window's upper end, is therefore no sign that it's stable. In the other limit, if its carbon can also become graphite with no barrier, which may be too easy, the precursor alone first goes on depositing at 575 °C in rev-vdW-DF2. Only bare C atoms and chains become graphite, so any other fragments can jam the face, and delay that by over 100 K."}, {"member": "tetragonal MoSi₂(112)", "note": "No temperature can be given in rev-vdW-DF2, r²SCAN+rVV10 and RPBE. Any metal from the precursor by itself grows at this compound face's rates, though it would soon cover the face, so such growth may be false. The precursor's carbon has no sink in the model's main runs, so any that stays shuts the face, and limits the growth by assumption. A lack of deposition by the precursor alone, or a window's upper end, is therefore no sign that it's stable. In the other limit, if its carbon can also become graphite with no barrier, which may be too easy, the precursor alone still stops up to 650 °C in rev-vdW-DF2. Other residues, or fragments that don't reach bare C, can still shut the face, so that is no sign of stability either.", "optB88-vdW": 898.0}]}, {"quantity": "the lowest temperature at which one dose of the precursor by itself leaves a C atom a nm² in broken ligands, in K", "methods_and_checks": ["Our own mean-field simulations of thermal ALD on one face of the film, every 25 °C from 50 to 650 °C, with rate constants from plane-wave DFT: rev-vdW-DF2's structures and vibrations, and each functional's single points. Doses are 10 Pa of the precursor for 2 s and 100 Pa of each co-reactant for 10 s. optB88-vdW is close kin to rev-vdW-DF2, and RPBE has no dispersion, which can give a molecule a false barrier to landing. The model has only the film's own surface and buries free carbon only where a quantity says so, so it can miss the decomposition that ends a real window. It assumes that by-products never return, so that an uphill cycle can run, that a dose of Si or B limits itself, and that just one layer of a compound film can react in a cycle, and mixes freely. It also assumes that H and a co-reactant's own species don't crowd the precursor's, though in DFT's layers they do. Many windows rest on that, so a note gives rev-vdW-DF2's value with shared crowding where it differs. Each cycle has its own list of steps, whose choice can change a carbon-bearing precursor's growth hundreds of times, and decide whether there is any. A full layer can jam, since a step's products need their whole size in it, which can give a false lack of growth. Growth can be very sensitive to those sizes: making one residue 7% smaller cut one cycle's a hundredfold, and giving fragments that differ only in H their own sizes, in place of one, moved some onsets by over 200 K, in several functionals alike. Growth counts as the film's where it's near its composition, the precursor doesn't go on depositing with its residues, and no one foreign solid stays favoured, with over one atom a nm² of its foreign elements on the face, through all the doses (in unlimited growth, the precursor's) of the last cycle, or of most of the last ones where they swing. One usually is after some dose, so a real film may be impure. Growth doesn't count as self-limited where a longer dose of the precursor, or of a co-reactant with Al or Zn, was found to raise the deposit steeply, to several layers. All four functionals put every checked deposition from a halide, a carbonyl or RuO4 too far uphill, by about half of its enthalpy's mean size, so a lack of growth, or etching, may be false even where they agree. This model missed our pass mark against published processes (70% of each outcome right, and temperatures within 50 K, better than guessing their median and 75% in order). So did an earlier version, whose cases guided its changes. It ran at its own doses, on flat faces, and is fitted to no case, but wasn't built blind to any. Growth counted, self-limited or not, at any temperature that the paper tried, unless one foreign solid stayed favoured. The figures are rev-vdW-DF2's. Its new cases are too few for a pass. Of 6 processes that grew the metal, it grew it in 3, but all of those are just old cases with one more dose. In 6 that grew an oxide or a nitride, it grew no metal, but nothing else either. For 7 precursors, its temperatures of decomposition were a mean 219 K from the published ones (42% of the absolute temperature; +162 K with its sign), or 120 K (23%; +40 K) if their carbon can become graphite, against 85 K for guessing their median. Many of the published ones are only upper bounds, and one is disputed. On the old cases, which are no test of the changes, it grew the metal in 19 of the 24 that did (RPBE in 4, and rev-vdW-DF2 in 2 if every adsorbate crowds every other), and wrongly in 3 of the 11 that didn't. It was off by 78 K (16%; +58 K) in 18 lowest reported temperatures of growth, against 47 K for guessing, and by 267 K (50%; +255 K) in 8 of decomposition, or 126 K (24%; +37 K) with graphite, against 86 K. Temperatures outside 50 to 650 °C count as those ends, and without graphite 9 of the 15 precursors didn't decompose below 650 °C. Most of the processes that grew the metal burn the ligands of Ru, Rh or Ir, and none confirms the model's growth from a chloride, or of a silicide or an aluminide. The model also missed our pass mark on published processes for Co, Cu, Ni, Pt, W and four nitrides, with no silicide or aluminide among them. They were listed beforehand, but the model was then changed after runs on closely related cycles, and a few weren't calculated. In rev-vdW-DF2 it grew the metal in 13 of 15 that did (7 if every adsorbate crowds every other, and 4 in RPBE), though two of those were only a Cu precursor's own decomposition. The count stayed at 13 until more of nitrogen's steps were added, which made it 14, but that came after these results had been seen, so the gain is no test. It grew the metal in just 2 of 12 more that had been set aside as poorer tests. It grew a conducting nitride in 2 of 10 that did, and only from 450 °C. Of 28 that gave an oxide, another nitride or nothing, it wrongly grew the conductor in 11 (4 with that crowding), and nothing in 14. With O₂ or O₃ as the only co-reactant, all 12 processes of Co, Cu, Ni and W really gave oxides, but it gave the metal in 7. It was off by a mean 122 K (23% of the absolute temperature; +89 K with its sign) in 11 lowest reported temperatures of growth, most of all on the nitrides, against 79 K for guessing their median. In 11 temperatures of decomposition, many only bounds and none on Cu or Ni, it was off by 264 K (51%; +264 K), or 135 K (26%; +84 K) with graphite, against 66 K. Those figures count as 650 °C the 2 that didn't grow below that, and the 7 that didn't decompose (1 with graphite)."], "members": [{"member": "Mo₃Si(110)", "note": "Perhaps lower in rev-vdW-DF2, r²SCAN+rVV10 and optB88-vdW. Any metal from the precursor by itself grows at this compound face's rates, though it would soon cover the face, so such growth may be false. The precursor's carbon has no sink in the model's main runs, so any that stays shuts the face, and limits the growth by assumption. A lack of deposition by the precursor alone, or a window's upper end, is therefore no sign that it's stable. In the other limit, if its carbon can also become graphite with no barrier, which may be too easy, the precursor alone first goes on depositing at 500 °C in rev-vdW-DF2. Only bare C atoms and chains become graphite, so any other fragments can jam the face, and delay that by over 100 K.", "rev-vdW-DF2": 323.0, "r²SCAN+rVV10": 323.0, "optB88-vdW": 323.0, "RPBE": 923.0}, {"member": "Mo₅Si₃(110)", "note": "Perhaps lower in rev-vdW-DF2, r²SCAN+rVV10 and optB88-vdW. The precursor's carbon has no sink in the model's main runs, so any that stays shuts the face, and limits the growth by assumption. A lack of deposition by the precursor alone, or a window's upper end, is therefore no sign that it's stable. In the other limit, if its carbon can also become graphite with no barrier, which may be too easy, the precursor alone first goes on depositing at 625 °C in rev-vdW-DF2. Only bare C atoms and chains become graphite, so any other fragments can jam the face, and delay that by over 100 K.", "rev-vdW-DF2": 323.0, "r²SCAN+rVV10": 323.0, "optB88-vdW": 323.0, "RPBE": 773.0}, {"member": "hexagonal MoSi₂(10-11)", "note": "None up to 923 K in RPBE. Perhaps lower in rev-vdW-DF2, r²SCAN+rVV10 and optB88-vdW. With shared crowding, 448 K. Any metal from the precursor by itself grows at this compound face's rates, though it would soon cover the face, so such growth may be false. The precursor's carbon has no sink in the model's main runs, so any that stays shuts the face, and limits the growth by assumption. A lack of deposition by the precursor alone, or a window's upper end, is therefore no sign that it's stable. In the other limit, if its carbon can also become graphite with no barrier, which may be too easy, the precursor alone first goes on depositing at 450 °C in rev-vdW-DF2. Only bare C atoms and chains become graphite, so any other fragments can jam the face, and delay that by over 100 K. Near or below the simulated amounts of Mo(Cp)*, DFT's layers rebuild the face or react, so their saturation is unsure, and a real face may go on reacting.", "rev-vdW-DF2": 323.0, "r²SCAN+rVV10": 323.0, "optB88-vdW": 323.0}, {"member": "tetragonal MoSi₂(110)", "note": "Perhaps lower in rev-vdW-DF2, r²SCAN+rVV10, optB88-vdW and RPBE. As the precursor lands, a ligand already lets go of much of its hold on the metal, so its binding includes that, and its first barriers aren't those of the whole molecule. Whether a search finds such a form is partly chance, and can make similar precursors' binding differ by over 2 eV. The precursor's carbon has no sink in the model's main runs, so any that stays shuts the face, and limits the growth by assumption. A lack of deposition by the precursor alone, or a window's upper end, is therefore no sign that it's stable. In the other limit, if its carbon can also become graphite with no barrier, which may be too easy, the precursor alone first goes on depositing at 575 °C in rev-vdW-DF2. Only bare C atoms and chains become graphite, so any other fragments can jam the face, and delay that by over 100 K.", "rev-vdW-DF2": 323.0, "r²SCAN+rVV10": 323.0, "optB88-vdW": 323.0, "RPBE": 323.0}, {"member": "tetragonal MoSi₂(112)", "note": "None up to 923 K in RPBE. Perhaps lower in rev-vdW-DF2, r²SCAN+rVV10 and optB88-vdW. With shared crowding, 673 K. Any metal from the precursor by itself grows at this compound face's rates, though it would soon cover the face, so such growth may be false. The precursor's carbon has no sink in the model's main runs, so any that stays shuts the face, and limits the growth by assumption. A lack of deposition by the precursor alone, or a window's upper end, is therefore no sign that it's stable. In the other limit, if its carbon can also become graphite with no barrier, which may be too easy, the precursor alone still stops up to 650 °C in rev-vdW-DF2. Other residues, or fragments that don't reach bare C, can still shut the face, so that is no sign of stability either.", "rev-vdW-DF2": 323.0, "r²SCAN+rVV10": 323.0, "optB88-vdW": 323.0}], "agreement": {"margin": 25.0, "all methods but RPBE": {"on_each_member's_sign": {"agree": 5, "disagree": 0}, "on_each_pair's_order": {"agree": 0, "disagree": 0, "too_close_to_tell": 10}}, "all methods": {"on_each_member's_sign": {"agree": 5, "disagree": 0}, "on_each_pair's_order": {"agree": 0, "disagree": 0, "too_close_to_tell": 10}}, "r²SCAN+rVV10 against rev-vdW-DF2": {"on_each_member's_sign": {"agree": 5, "disagree": 0}, "on_each_pair's_order": {"agree": 0, "disagree": 0, "too_close_to_tell": 10}, "mean_difference": 0.0, "mean_absolute_difference_as_percent_of_the_mean_size": 0.0, "mean_absolute_difference_in_changes_between_members_as_percent_of_their_mean_size": null}, "optB88-vdW against rev-vdW-DF2": {"on_each_member's_sign": {"agree": 5, "disagree": 0}, "on_each_pair's_order": {"agree": 0, "disagree": 0, "too_close_to_tell": 10}, "mean_difference": 0.0, "mean_absolute_difference_as_percent_of_the_mean_size": 0.0, "mean_absolute_difference_in_changes_between_members_as_percent_of_their_mean_size": null}, "RPBE against rev-vdW-DF2": {"on_each_member's_sign": {"agree": 3, "disagree": 0}, "on_each_pair's_order": {"agree": 0, "disagree": 0, "too_close_to_tell": 3}, "mean_difference": 350.0, "mean_absolute_difference_as_percent_of_the_mean_size": 108.4, "mean_absolute_difference_in_changes_between_members_as_percent_of_their_mean_size": null}}}, {"quantity": "the lowest temperature at which the precursor by itself goes on depositing if its carbon can also become graphite with no barrier, in K", "methods_and_checks": ["Our own mean-field simulations of thermal ALD on one face of the film, every 25 °C from 50 to 650 °C, with rate constants from plane-wave DFT: rev-vdW-DF2's structures and vibrations, and each functional's single points. Doses are 10 Pa of the precursor for 2 s and 100 Pa of each co-reactant for 10 s. optB88-vdW is close kin to rev-vdW-DF2, and RPBE has no dispersion, which can give a molecule a false barrier to landing. The model has only the film's own surface and buries free carbon only where a quantity says so, so it can miss the decomposition that ends a real window. It assumes that by-products never return, so that an uphill cycle can run, that a dose of Si or B limits itself, and that just one layer of a compound film can react in a cycle, and mixes freely. It also assumes that H and a co-reactant's own species don't crowd the precursor's, though in DFT's layers they do. Many windows rest on that, so a note gives rev-vdW-DF2's value with shared crowding where it differs. Each cycle has its own list of steps, whose choice can change a carbon-bearing precursor's growth hundreds of times, and decide whether there is any. A full layer can jam, since a step's products need their whole size in it, which can give a false lack of growth. Growth can be very sensitive to those sizes: making one residue 7% smaller cut one cycle's a hundredfold, and giving fragments that differ only in H their own sizes, in place of one, moved some onsets by over 200 K, in several functionals alike. Growth counts as the film's where it's near its composition, the precursor doesn't go on depositing with its residues, and no one foreign solid stays favoured, with over one atom a nm² of its foreign elements on the face, through all the doses (in unlimited growth, the precursor's) of the last cycle, or of most of the last ones where they swing. One usually is after some dose, so a real film may be impure. Growth doesn't count as self-limited where a longer dose of the precursor, or of a co-reactant with Al or Zn, was found to raise the deposit steeply, to several layers. All four functionals put every checked deposition from a halide, a carbonyl or RuO4 too far uphill, by about half of its enthalpy's mean size, so a lack of growth, or etching, may be false even where they agree. This model missed our pass mark against published processes (70% of each outcome right, and temperatures within 50 K, better than guessing their median and 75% in order). So did an earlier version, whose cases guided its changes. It ran at its own doses, on flat faces, and is fitted to no case, but wasn't built blind to any. Growth counted, self-limited or not, at any temperature that the paper tried, unless one foreign solid stayed favoured. The figures are rev-vdW-DF2's. Its new cases are too few for a pass. Of 6 processes that grew the metal, it grew it in 3, but all of those are just old cases with one more dose. In 6 that grew an oxide or a nitride, it grew no metal, but nothing else either. For 7 precursors, its temperatures of decomposition were a mean 219 K from the published ones (42% of the absolute temperature; +162 K with its sign), or 120 K (23%; +40 K) if their carbon can become graphite, against 85 K for guessing their median. Many of the published ones are only upper bounds, and one is disputed. On the old cases, which are no test of the changes, it grew the metal in 19 of the 24 that did (RPBE in 4, and rev-vdW-DF2 in 2 if every adsorbate crowds every other), and wrongly in 3 of the 11 that didn't. It was off by 78 K (16%; +58 K) in 18 lowest reported temperatures of growth, against 47 K for guessing, and by 267 K (50%; +255 K) in 8 of decomposition, or 126 K (24%; +37 K) with graphite, against 86 K. Temperatures outside 50 to 650 °C count as those ends, and without graphite 9 of the 15 precursors didn't decompose below 650 °C. Most of the processes that grew the metal burn the ligands of Ru, Rh or Ir, and none confirms the model's growth from a chloride, or of a silicide or an aluminide. The model also missed our pass mark on published processes for Co, Cu, Ni, Pt, W and four nitrides, with no silicide or aluminide among them. They were listed beforehand, but the model was then changed after runs on closely related cycles, and a few weren't calculated. In rev-vdW-DF2 it grew the metal in 13 of 15 that did (7 if every adsorbate crowds every other, and 4 in RPBE), though two of those were only a Cu precursor's own decomposition. The count stayed at 13 until more of nitrogen's steps were added, which made it 14, but that came after these results had been seen, so the gain is no test. It grew the metal in just 2 of 12 more that had been set aside as poorer tests. It grew a conducting nitride in 2 of 10 that did, and only from 450 °C. Of 28 that gave an oxide, another nitride or nothing, it wrongly grew the conductor in 11 (4 with that crowding), and nothing in 14. With O₂ or O₃ as the only co-reactant, all 12 processes of Co, Cu, Ni and W really gave oxides, but it gave the metal in 7. It was off by a mean 122 K (23% of the absolute temperature; +89 K with its sign) in 11 lowest reported temperatures of growth, most of all on the nitrides, against 79 K for guessing their median. In 11 temperatures of decomposition, many only bounds and none on Cu or Ni, it was off by 264 K (51%; +264 K), or 135 K (26%; +84 K) with graphite, against 66 K. Those figures count as 650 °C the 2 that didn't grow below that, and the 7 that didn't decompose (1 with graphite)."], "members": [{"member": "Mo₃Si(110)", "note": "Any metal from the precursor by itself grows at this compound face's rates, though it would soon cover the face, so such growth may be false. The precursor's carbon has no sink in the model's main runs, so any that stays shuts the face, and limits the growth by assumption. A lack of deposition by the precursor alone, or a window's upper end, is therefore no sign that it's stable. In the other limit, if its carbon can also become graphite with no barrier, which may be too easy, the precursor alone first goes on depositing at 500 °C in rev-vdW-DF2. Only bare C atoms and chains become graphite, so any other fragments can jam the face, and delay that by over 100 K.", "rev-vdW-DF2": 773.0, "r²SCAN+rVV10": 848.0, "optB88-vdW": 748.0, "RPBE": 923.0}, {"member": "Mo₅Si₃(110)", "note": "No temperature can be given in r²SCAN+rVV10 and RPBE. The precursor's carbon has no sink in the model's main runs, so any that stays shuts the face, and limits the growth by assumption. A lack of deposition by the precursor alone, or a window's upper end, is therefore no sign that it's stable. In the other limit, if its carbon can also become graphite with no barrier, which may be too easy, the precursor alone first goes on depositing at 625 °C in rev-vdW-DF2. Only bare C atoms and chains become graphite, so any other fragments can jam the face, and delay that by over 100 K.", "rev-vdW-DF2": 898.0, "optB88-vdW": 848.0}, {"member": "hexagonal MoSi₂(10-11)", "note": "No temperature can be given in RPBE. Any metal from the precursor by itself grows at this compound face's rates, though it would soon cover the face, so such growth may be false. The precursor's carbon has no sink in the model's main runs, so any that stays shuts the face, and limits the growth by assumption. A lack of deposition by the precursor alone, or a window's upper end, is therefore no sign that it's stable. In the other limit, if its carbon can also become graphite with no barrier, which may be too easy, the precursor alone first goes on depositing at 450 °C in rev-vdW-DF2. Only bare C atoms and chains become graphite, so any other fragments can jam the face, and delay that by over 100 K. Near or below the simulated amounts of Mo(Cp)*, DFT's layers rebuild the face or react, so their saturation is unsure, and a real face may go on reacting.", "rev-vdW-DF2": 723.0, "optB88-vdW": 698.0}, {"member": "tetragonal MoSi₂(110)", "note": "No temperature can be given in r²SCAN+rVV10. As the precursor lands, a ligand already lets go of much of its hold on the metal, so its binding includes that, and its first barriers aren't those of the whole molecule. Whether a search finds such a form is partly chance, and can make similar precursors' binding differ by over 2 eV. The precursor's carbon has no sink in the model's main runs, so any that stays shuts the face, and limits the growth by assumption. A lack of deposition by the precursor alone, or a window's upper end, is therefore no sign that it's stable. In the other limit, if its carbon can also become graphite with no barrier, which may be too easy, the precursor alone first goes on depositing at 575 °C in rev-vdW-DF2. Only bare C atoms and chains become graphite, so any other fragments can jam the face, and delay that by over 100 K.", "rev-vdW-DF2": 848.0, "optB88-vdW": 873.0}, {"member": "tetragonal MoSi₂(112)", "note": "No temperature can be given in rev-vdW-DF2, r²SCAN+rVV10, optB88-vdW and RPBE. Any metal from the precursor by itself grows at this compound face's rates, though it would soon cover the face, so such growth may be false. The precursor's carbon has no sink in the model's main runs, so any that stays shuts the face, and limits the growth by assumption. A lack of deposition by the precursor alone, or a window's upper end, is therefore no sign that it's stable. In the other limit, if its carbon can also become graphite with no barrier, which may be too easy, the precursor alone still stops up to 650 °C in rev-vdW-DF2. Other residues, or fragments that don't reach bare C, can still shut the face, so that is no sign of stability either."}]}, {"quantity": "the width of the film's window of self-limited growth up to 400 °C, in K (25 for each temperature in it)", "methods_and_checks": ["Our own mean-field simulations of thermal ALD on one face of the film, every 25 °C from 50 to 650 °C, with rate constants from plane-wave DFT: rev-vdW-DF2's structures and vibrations, and each functional's single points. Doses are 10 Pa of the precursor for 2 s and 100 Pa of each co-reactant for 10 s. optB88-vdW is close kin to rev-vdW-DF2, and RPBE has no dispersion, which can give a molecule a false barrier to landing. The model has only the film's own surface and buries free carbon only where a quantity says so, so it can miss the decomposition that ends a real window. It assumes that by-products never return, so that an uphill cycle can run, that a dose of Si or B limits itself, and that just one layer of a compound film can react in a cycle, and mixes freely. It also assumes that H and a co-reactant's own species don't crowd the precursor's, though in DFT's layers they do. Many windows rest on that, so a note gives rev-vdW-DF2's value with shared crowding where it differs. Each cycle has its own list of steps, whose choice can change a carbon-bearing precursor's growth hundreds of times, and decide whether there is any. A full layer can jam, since a step's products need their whole size in it, which can give a false lack of growth. Growth can be very sensitive to those sizes: making one residue 7% smaller cut one cycle's a hundredfold, and giving fragments that differ only in H their own sizes, in place of one, moved some onsets by over 200 K, in several functionals alike. Growth counts as the film's where it's near its composition, the precursor doesn't go on depositing with its residues, and no one foreign solid stays favoured, with over one atom a nm² of its foreign elements on the face, through all the doses (in unlimited growth, the precursor's) of the last cycle, or of most of the last ones where they swing. One usually is after some dose, so a real film may be impure. Growth doesn't count as self-limited where a longer dose of the precursor, or of a co-reactant with Al or Zn, was found to raise the deposit steeply, to several layers. All four functionals put every checked deposition from a halide, a carbonyl or RuO4 too far uphill, by about half of its enthalpy's mean size, so a lack of growth, or etching, may be false even where they agree. This model missed our pass mark against published processes (70% of each outcome right, and temperatures within 50 K, better than guessing their median and 75% in order). So did an earlier version, whose cases guided its changes. It ran at its own doses, on flat faces, and is fitted to no case, but wasn't built blind to any. Growth counted, self-limited or not, at any temperature that the paper tried, unless one foreign solid stayed favoured. The figures are rev-vdW-DF2's. Its new cases are too few for a pass. Of 6 processes that grew the metal, it grew it in 3, but all of those are just old cases with one more dose. In 6 that grew an oxide or a nitride, it grew no metal, but nothing else either. For 7 precursors, its temperatures of decomposition were a mean 219 K from the published ones (42% of the absolute temperature; +162 K with its sign), or 120 K (23%; +40 K) if their carbon can become graphite, against 85 K for guessing their median. Many of the published ones are only upper bounds, and one is disputed. On the old cases, which are no test of the changes, it grew the metal in 19 of the 24 that did (RPBE in 4, and rev-vdW-DF2 in 2 if every adsorbate crowds every other), and wrongly in 3 of the 11 that didn't. It was off by 78 K (16%; +58 K) in 18 lowest reported temperatures of growth, against 47 K for guessing, and by 267 K (50%; +255 K) in 8 of decomposition, or 126 K (24%; +37 K) with graphite, against 86 K. Temperatures outside 50 to 650 °C count as those ends, and without graphite 9 of the 15 precursors didn't decompose below 650 °C. Most of the processes that grew the metal burn the ligands of Ru, Rh or Ir, and none confirms the model's growth from a chloride, or of a silicide or an aluminide. The model also missed our pass mark on published processes for Co, Cu, Ni, Pt, W and four nitrides, with no silicide or aluminide among them. They were listed beforehand, but the model was then changed after runs on closely related cycles, and a few weren't calculated. In rev-vdW-DF2 it grew the metal in 13 of 15 that did (7 if every adsorbate crowds every other, and 4 in RPBE), though two of those were only a Cu precursor's own decomposition. The count stayed at 13 until more of nitrogen's steps were added, which made it 14, but that came after these results had been seen, so the gain is no test. It grew the metal in just 2 of 12 more that had been set aside as poorer tests. It grew a conducting nitride in 2 of 10 that did, and only from 450 °C. Of 28 that gave an oxide, another nitride or nothing, it wrongly grew the conductor in 11 (4 with that crowding), and nothing in 14. With O₂ or O₃ as the only co-reactant, all 12 processes of Co, Cu, Ni and W really gave oxides, but it gave the metal in 7. It was off by a mean 122 K (23% of the absolute temperature; +89 K with its sign) in 11 lowest reported temperatures of growth, most of all on the nitrides, against 79 K for guessing their median. In 11 temperatures of decomposition, many only bounds and none on Cu or Ni, it was off by 264 K (51%; +264 K), or 135 K (26%; +84 K) with graphite, against 66 K. Those figures count as 650 °C the 2 that didn't grow below that, and the 7 that didn't decompose (1 with graphite)."], "members": [{"member": "Mo₃Si(110)", "note": "Any metal from the precursor by itself grows at this compound face's rates, though it would soon cover the face, so such growth may be false. The precursor's carbon has no sink in the model's main runs, so any that stays shuts the face, and limits the growth by assumption. A lack of deposition by the precursor alone, or a window's upper end, is therefore no sign that it's stable. In the other limit, if its carbon can also become graphite with no barrier, which may be too easy, the precursor alone first goes on depositing at 500 °C in rev-vdW-DF2. Only bare C atoms and chains become graphite, so any other fragments can jam the face, and delay that by over 100 K.", "rev-vdW-DF2": 0.0, "r²SCAN+rVV10": 0.0, "optB88-vdW": 0.0, "RPBE": 0.0}, {"member": "Mo₅Si₃(110)", "note": "The precursor's carbon has no sink in the model's main runs, so any that stays shuts the face, and limits the growth by assumption. A lack of deposition by the precursor alone, or a window's upper end, is therefore no sign that it's stable. In the other limit, if its carbon can also become graphite with no barrier, which may be too easy, the precursor alone first goes on depositing at 625 °C in rev-vdW-DF2. Only bare C atoms and chains become graphite, so any other fragments can jam the face, and delay that by over 100 K.", "rev-vdW-DF2": 0.0, "r²SCAN+rVV10": 0.0, "optB88-vdW": 0.0, "RPBE": 0.0}, {"member": "hexagonal MoSi₂(10-11)", "note": "Any metal from the precursor by itself grows at this compound face's rates, though it would soon cover the face, so such growth may be false. The precursor's carbon has no sink in the model's main runs, so any that stays shuts the face, and limits the growth by assumption. A lack of deposition by the precursor alone, or a window's upper end, is therefore no sign that it's stable. In the other limit, if its carbon can also become graphite with no barrier, which may be too easy, the precursor alone first goes on depositing at 450 °C in rev-vdW-DF2. Only bare C atoms and chains become graphite, so any other fragments can jam the face, and delay that by over 100 K. Near or below the simulated amounts of Mo(Cp)*, DFT's layers rebuild the face or react, so their saturation is unsure, and a real face may go on reacting.", "rev-vdW-DF2": 0.0, "r²SCAN+rVV10": 0.0, "optB88-vdW": 0.0, "RPBE": 0.0}, {"member": "tetragonal MoSi₂(110)", "note": "As the precursor lands, a ligand already lets go of much of its hold on the metal, so its binding includes that, and its first barriers aren't those of the whole molecule. Whether a search finds such a form is partly chance, and can make similar precursors' binding differ by over 2 eV. The precursor's carbon has no sink in the model's main runs, so any that stays shuts the face, and limits the growth by assumption. A lack of deposition by the precursor alone, or a window's upper end, is therefore no sign that it's stable. In the other limit, if its carbon can also become graphite with no barrier, which may be too easy, the precursor alone first goes on depositing at 575 °C in rev-vdW-DF2. Only bare C atoms and chains become graphite, so any other fragments can jam the face, and delay that by over 100 K.", "rev-vdW-DF2": 0.0, "r²SCAN+rVV10": 0.0, "optB88-vdW": 0.0, "RPBE": 0.0}, {"member": "tetragonal MoSi₂(112)", "note": "Any metal from the precursor by itself grows at this compound face's rates, though it would soon cover the face, so such growth may be false. The precursor's carbon has no sink in the model's main runs, so any that stays shuts the face, and limits the growth by assumption. A lack of deposition by the precursor alone, or a window's upper end, is therefore no sign that it's stable. In the other limit, if its carbon can also become graphite with no barrier, which may be too easy, the precursor alone still stops up to 650 °C in rev-vdW-DF2. Other residues, or fragments that don't reach bare C, can still shut the face, so that is no sign of stability either. Near or below the simulated amounts of Si*, DFT's layers rebuild the face or react, so their saturation is unsure, and a real face may go on reacting.", "rev-vdW-DF2": 0.0, "r²SCAN+rVV10": 0.0, "optB88-vdW": 0.0, "RPBE": 0.0}], "agreement": {"margin": 25.0, "all methods but RPBE": {"on_each_member's_sign": {"agree": 0, "disagree": 0, "too_close_to_tell": 5}, "on_each_pair's_order": {"agree": 0, "disagree": 0, "too_close_to_tell": 10}}, "all methods": {"on_each_member's_sign": {"agree": 0, "disagree": 0, "too_close_to_tell": 5}, "on_each_pair's_order": {"agree": 0, "disagree": 0, "too_close_to_tell": 10}}, "r²SCAN+rVV10 against rev-vdW-DF2": {"on_each_member's_sign": {"agree": 0, "disagree": 0, "too_close_to_tell": 5}, "on_each_pair's_order": {"agree": 0, "disagree": 0, "too_close_to_tell": 10}, "mean_difference": 0.0, "mean_absolute_difference_as_percent_of_the_mean_size": null, "mean_absolute_difference_in_changes_between_members_as_percent_of_their_mean_size": null}, "optB88-vdW against rev-vdW-DF2": {"on_each_member's_sign": {"agree": 0, "disagree": 0, "too_close_to_tell": 5}, "on_each_pair's_order": {"agree": 0, "disagree": 0, "too_close_to_tell": 10}, "mean_difference": 0.0, "mean_absolute_difference_as_percent_of_the_mean_size": null, "mean_absolute_difference_in_changes_between_members_as_percent_of_their_mean_size": null}, "RPBE against rev-vdW-DF2": {"on_each_member's_sign": {"agree": 0, "disagree": 0, "too_close_to_tell": 5}, "on_each_pair's_order": {"agree": 0, "disagree": 0, "too_close_to_tell": 10}, "mean_difference": 0.0, "mean_absolute_difference_as_percent_of_the_mean_size": null, "mean_absolute_difference_in_changes_between_members_as_percent_of_their_mean_size": null}}}]}